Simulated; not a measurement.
{"material": "R-3m NaHoS₂(10-14) on R-3m CdCN₂(01-12)", "family": "junctions of semiconductors and insulators", "design": {"substrate": "CdCN2", "film": "NaHoS2", "fit": 1}, "method": "One abrupt interface between two stoichiometric slabs in vacuum, at 0 K, with the film strained to the substrate. Indices are on the axes of each space group's standard setting. Each crystal was relaxed beforehand in r²SCAN+rVV10 in VASP. The learned potential PET-MAD ranked its faces and endings, and with D3 chose the arrangement, and but for magnetic metals and some other magnets set the film's thinning and inner displacements and each slab's far face, which DFT holds as they are. r²SCAN+rVV10 in our DFT code (PAW, 480 eV, dipole correction) relaxed up to 6 Å on each side of the interface, and the same atoms of each slab alone, for up to three pairs of endings. The values are those of the pair with the highest work of separation less the cost of its two cuts, which is the potential's less what the bare slabs gain in DFT. Band edges are those of the unstrained bulk crystals in HSE06, plus any spin–orbit shift from r²SCAN in VASP, lined up by the atoms' potentials in each slab's middle, and followed to the interface along any field there.", "check_against_measurements": {"summary": "The valence offsets were compared with published measurements on 103 pairs, whatever face was measured, and the conduction offsets on 40, many of them derived from measured gaps. They were 0.91 and 0.93 eV off (root mean square). Half of the valence offsets were within 0.38 eV, but 19 missed by over 1 eV, and the worst by 3.9 eV. Sorted afterwards, those with a face that is said to be made neutral by a partly filled plane, or with a warning of a field, did no better than predicting no change, and those with a gap of over 6 eV were about 1.2 eV off. The work and the dipole are unchecked. About a fifth of the library was added after this comparison: most of its magnets, ordered alloys and semimetals, every crystal of over 24 atoms, and those with Pr, Nd or a noble gas.", "properties": {"valence offset": {"bar": "missed, with a mean error in a change of 0.92 eV, against a bar of 0.35 and 1.76 for predicting no change", "least_change_taken_as_resolved": "0.95 eV"}, "conduction offset": {"bar": "missed, with a mean error in a change of 0.70 eV, against a bar of 0.35 and 1.42 for predicting no change", "least_change_taken_as_resolved": "0.95 eV"}}}, "known_limit": "Where our DFT code holds a lanthanide's 4f shell in the core, it uses pslibrary's PAW files with an added f projector. That projector was set by agreement with VASP, so a repeat in VASP isn't wholly independent. Our DFT code often warns that a k-mesh, which is shifted off Γ, lacks the crystal's symmetry. For 107 bulk crystals with that warning, the HSE06 gaps were within 0.1 eV of VASP's. Its effect on the slabs is untested.", "warnings": ["The 4f electrons of Ho are held in the core, as for a trivalent atom, by pslibrary's PAW files with an added f projector that was set by agreement with VASP.", "Nothing tests how far the two crystals would react in time, or whether this interface could be grown. Other faces, endings or oxygen contents can give very different values."], "substrate": {"formula": "CdCN2", "space_group": "R-3m", "lattice_lengths_A": [3.533, 3.533, 14.586], "face": "(01-12)", "cells_in_the_ending": 1, "outer_planes_before_relaxing": "N, CdC at 0.5 Å, N at 1.0 Å, N at 2.8 Å", "on_the_relaxed_bare_face": "each element's outermost atom lies at a depth of 0.0 Å for N, 0.3 Å for C and 0.4 Å for Cd", "hse06_gap_eV": 3.6, "r2scan_rvv10_gap_without_spin_orbit_coupling_eV": 2.73, "spin_orbit_coupling_included": true, "bare_ionisation_energy_eV": 5.7, "bare_electron_affinity_eV": 2.11}, "film": {"formula": "NaHoS2", "space_group": "R-3m", "lattice_lengths_A": [3.932, 3.932, 19.651], "face": "(10-14)", "cells_in_the_ending": 1, "outer_planes_before_relaxing": "NaHoS₂, NaHoS₂ at 2.9 Å", "on_the_relaxed_bare_face": "each element's outermost atom lies at a depth of 0.0 Å for S, 0.1 Å for Na and 0.3 Å for Ho", "note": "The lattice lengths are the unstrained crystal's, and the bare levels the strained film's.", "hse06_gap_eV": 3.11, "r2scan_rvv10_gap_without_spin_orbit_coupling_eV": 2.61, "spin_orbit_coupling_included": true, "bare_ionisation_energy_eV": 5.77, "bare_electron_affinity_eV": 2.66}, "fit": "3 cells of NaHoS₂(10-14) on 5 of CdCN₂(01-12), with [3-2-1-1] along [4-3-11], in 93.1 Å² and 224 atoms; the film is strained by +0.4% and −1.3% in the plane and +0.5% along its normal", "values": {"valence_offset_eV": 0.19, "conduction_offset_eV": -0.3, "work_of_separation_J_per_m2": 0.68, "shortest_distance_across_A": 2.42, "interface_dipole_eV": 0.26, "alignment": "straddling (type I), with the lower conduction edge in NaHoS₂ and the higher valence edge in NaHoS₂"}, "standard_errors": {}, "definitions": {"valence_offset_eV": "The film's valence edge less the substrate's.", "conduction_offset_eV": "The film's conduction edge less the substrate's.", "work_of_separation_J_per_m2": "The energy to part the interface into two relaxed slabs, with the film still strained.", "shortest_distance_across_A": "The shortest distance between an atom of the substrate and one of the film.", "interface_dipole_eV": "How far joining raises the film's levels against the substrate's, from where a common vacuum level puts them."}, "search": ["the learned potential PET-MAD, with D3's dispersion, relaxed 32 placings, and has a work of separation of 0.61 J/m² for this one", "CdCN₂ ends, before relaxing and in one cell of its face, in N, CdC at 0.5 Å, N at 1.0 Å, N at 2.8 Å", "NaHoS₂ ends, before relaxing and in one cell of its face, in NaHoS₂, NaHoS₂ at 2.9 Å", "the potential has no spin, and was given Y in place of Ho"], "other_endings": [], "bonding": "shortest distance across 2.42 Å (Ho–N, the film's atom first); contacts within 1.17 times their covalent radii and 0.7 Å of both atoms' shortest: Ho–N 3.2 per nm² at 2.42–2.51 Å, S–Cd 2.1 per nm² at 2.68–2.88 Å, Ho–C 2.1 per nm² at 3.06–3.08 Å, Na–Cd 3.2 per nm² at 3.41–3.54 Å", "structure": {"cell_A": [[-7.066, 5.273, 0.0], [-3.533, -10.545, 0.0], [0.0, 0.0, 50.4]], "symbols": "N Cd C N N Cd C N N Cd C N N Cd C N N Cd C N N Cd C N N Cd C N N Cd C N N Cd C N N Cd C N N Cd C N N Cd C N N Cd C N N Cd C N N Cd C N N Cd C N N Cd C N N Cd C N N Cd C N N Cd C N N Cd C N N Cd C N N Cd C N N Cd C N N Cd C N N Cd C N N Cd C N N Cd C N N Cd C N N Cd C N N Cd C N N Cd C N N Cd C N N Cd C N N Cd C N S Na Ho S S Na Ho S S Na Ho S S Na Ho S S Na Ho S S Na Ho S S Na Ho S S Na Ho S S Na Ho S S Na Ho S S Na Ho S S Na Ho S S Na Ho S S Na Ho S S Na Ho S S Na Ho S S Na Ho S S Na Ho S S Na Ho S S Na Ho S S Na Ho S", "substrate_atoms": 140, "positions_from_the_learned_potential_A": [[-5.3, -3.39, 6.55], [-7.06, -2.0, 6.95], [-5.3, -4.57, 6.86], [-5.3, -0.49, 7.2], [-3.53, -2.14, 9.3], [-5.3, -0.65, 9.64], [-7.07, -3.29, 9.71], [-7.06, -4.45, 10.11], [-5.3, -0.96, 12.0], [-7.07, -4.73, 12.47], [-5.3, -2.1, 12.47], [-5.3, -3.23, 12.95], [-3.53, -5.05, 14.82], [-5.3, -3.55, 15.29], [-7.07, -0.91, 15.29], [-7.07, -2.05, 15.77], [-5.3, -3.87, 17.64], [-7.07, -2.37, 18.11], [-5.3, -5.0, 18.11], [-5.3, -0.86, 18.59], [-3.51, -2.66, 20.53], [-5.28, -1.15, 20.97], [-7.09, -3.79, 20.83], [-7.09, -4.97, 21.16], [-5.35, -1.33, 23.37], [-7.13, -5.1, 23.47], [-5.39, -2.52, 23.7], [-5.43, -3.7, 24.0], [-5.3, 1.88, 6.55], [-7.06, 3.27, 6.95], [-5.3, 0.7, 6.86], [-8.83, -5.76, 7.2], [-7.07, -7.41, 9.3], [-8.83, -5.92, 9.64], [-7.07, 1.98, 9.71], [-7.06, 0.82, 10.11], [-8.83, -6.24, 12.0], [-7.07, 0.54, 12.47], [-5.3, 3.17, 12.47], [-5.3, 2.04, 12.95], [-3.53, 0.22, 14.82], [-5.3, 1.72, 15.29], [-7.07, 4.36, 15.29], [-7.07, 3.22, 15.77], [-5.3, 1.4, 17.64], [-7.07, 2.91, 18.11], [-5.3, 0.27, 18.11], [-8.83, -6.14, 18.59], [-3.56, 2.62, 20.49], [-8.87, -6.47, 20.94], [-7.11, 1.45, 20.97], [-7.12, 0.3, 21.42], [-5.29, 3.83, 23.53], [-7.16, 0.2, 23.75], [-5.34, 2.69, 23.98], [-5.4, 1.53, 24.4], [-1.76, -3.39, 6.55], [-3.53, -2.0, 6.95], [-1.76, -4.57, 6.86], [-1.76, -0.49, 7.2], [-7.07, 3.13, 9.3], [-1.77, -0.65, 9.64], [-3.53, -3.29, 9.71], [-3.53, -4.45, 10.11], [-1.77, -0.96, 12.0], [-3.53, -4.73, 12.47], [-1.77, -2.1, 12.47], [-1.77, -3.23, 12.95], [-7.07, 0.22, 14.82], [-1.77, -3.55, 15.29], [-3.53, -0.91, 15.29], [-3.53, -2.05, 15.77], [-1.77, -3.87, 17.64], [-3.53, -2.37, 18.11], [-1.77, -5.0, 18.11], [-1.77, -0.86, 18.59], [-7.09, 2.59, 20.51], [-1.77, -1.1, 20.95], [-3.49, -3.81, 20.96], [-3.48, -4.96, 21.39], [-1.61, -1.19, 23.34], [-3.62, -5.05, 23.81], [-1.73, -2.4, 23.59], [-1.86, -3.59, 23.78], [-5.3, -8.67, 6.55], [-7.06, -7.28, 6.95], [-1.76, 0.7, 6.86], [-5.3, -5.76, 7.2], [-3.53, -7.41, 9.3], [-5.3, -5.92, 9.64], [-3.53, 1.98, 9.71], [-3.53, 0.82, 10.11], [-5.3, -6.24, 12.0], [-3.53, 0.54, 12.47], [-5.3, -7.37, 12.47], [-5.3, -8.5, 12.95], [-3.53, -10.33, 14.82], [-5.3, -8.82, 15.29], [-7.07, -6.19, 15.29], [-7.07, -7.32, 15.77], [-5.3, -9.14, 17.64], [-7.07, -7.64, 18.11], [-1.77, 0.27, 18.11], [-5.3, -6.14, 18.59], [-3.49, -7.92, 20.49], [-5.27, -6.43, 20.87], [-3.56, 1.49, 20.99], [-3.55, 0.37, 21.48], [-5.34, -6.57, 23.19], [-3.49, 0.06, 23.88], [-5.32, -7.67, 23.73], [-5.3, -8.75, 24.31], [-8.83, -3.39, 6.55], [-3.53, -7.28, 6.95], [-8.83, -4.57, 6.86], [-8.83, -0.49, 7.2], [-7.07, -2.14, 9.3], [-8.83, -0.65, 9.64], [-3.53, -8.57, 9.71], [-3.53, -9.72, 10.11], [-8.83, -0.96, 12.0], [-3.53, -10.01, 12.47], [-8.83, -2.1, 12.47], [-8.83, -3.23, 12.95], [-7.07, -5.05, 14.82], [-8.83, -3.55, 15.29], [-3.53, -6.19, 15.29], [-3.53, -7.32, 15.77], [-8.83, -3.87, 17.64], [-3.53, -7.64, 18.11], [-8.83, -5.0, 18.11], [-8.83, -0.86, 18.59], [-7.07, -2.61, 20.49], [-8.83, -1.14, 20.84], [-3.49, -9.07, 20.92], [-3.5, -10.21, 21.36], [-8.89, -1.23, 24.32], [-3.47, -10.23, 23.84], [-8.83, -2.39, 23.87], [-8.77, -3.51, 23.41], [-9.58, -4.22, 43.85], [-5.21, -8.54, 43.72], [-7.02, -4.92, 43.55], [-4.4, -5.75, 43.63], [-3.42, -3.29, 40.91], [-9.65, -4.09, 40.91], [-4.33, -5.88, 40.9], [-5.27, -8.43, 40.8], [-4.32, -5.91, 38.14], [-7.01, -4.95, 38.05], [-5.25, -8.46, 38.05], [-9.7, -3.98, 37.96], [-8.76, -1.47, 35.32], [-4.39, -5.78, 35.24], [-9.69, -4.02, 35.24], [-7.08, -4.81, 35.15], [-9.67, -4.06, 32.51], [-5.29, -8.37, 32.43], [-7.06, -4.85, 32.42], [-4.45, -5.65, 32.34], [-3.51, -3.14, 29.68], [-9.74, -3.96, 29.53], [-4.43, -5.7, 29.55], [-5.34, -8.27, 29.48], [-4.39, -5.76, 26.75], [-7.05, -4.63, 26.92], [-8.83, -1.35, 26.75], [-9.83, -3.95, 26.55], [-6.05, -2.46, 43.85], [-8.74, -1.51, 43.72], [-3.49, -3.16, 43.55], [-7.93, 1.28, 43.63], [-6.95, 3.74, 40.91], [-6.12, -2.33, 40.91], [-7.87, 1.15, 40.9], [-8.8, -1.4, 40.8], [-7.86, 1.12, 38.14], [-3.48, -3.19, 38.05], [-8.78, -1.43, 38.05], [-6.17, -2.22, 37.96], [-5.23, 0.29, 35.32], [-7.92, 1.25, 35.24], [-6.15, -2.26, 35.24], [-3.54, -3.06, 35.15], [-6.14, -2.3, 32.51], [-8.83, -1.34, 32.43], [-3.53, -3.09, 32.42], [-7.98, 1.38, 32.34], [-7.06, 3.9, 29.7], [-6.19, -2.13, 29.56], [-7.97, 1.32, 29.59], [-8.91, -1.25, 29.51], [-8.0, 1.29, 26.88], [-3.66, -2.99, 26.77], [-5.38, 0.62, 26.74], [-6.27, -1.92, 26.75], [-2.51, -0.7, 43.85], [-5.21, 0.25, 43.72], [-7.02, 3.87, 43.55], [-4.4, 3.03, 43.63], [-6.95, -5.05, 40.91], [-2.58, -0.57, 40.91], [-4.33, 2.91, 40.9], [-5.27, 0.36, 40.8], [-4.32, 2.88, 38.14], [-7.01, 3.84, 38.05], [-5.25, 0.33, 38.05], [-2.64, -0.47, 37.96], [-5.23, -8.5, 35.32], [-4.39, 3.01, 35.24], [-2.62, -0.5, 35.24], [-7.08, 3.97, 35.15], [-2.6, -0.54, 32.51], [-5.29, 0.42, 32.43], [-7.06, 3.94, 32.42], [-4.45, 3.14, 32.34], [-7.02, -4.86, 29.71], [-2.7, -0.42, 29.54], [-4.41, 3.11, 29.59], [-5.35, 0.58, 29.5], [-4.33, 3.17, 26.92], [-7.16, 3.97, 26.91], [-5.32, -8.37, 26.72], [-2.86, -0.33, 26.53]], "relaxed_positions_A": [[-5.3, -3.39, 6.55], [-7.06, -2.0, 6.95], [-5.3, -4.57, 6.86], [-5.3, -0.49, 7.2], [-3.53, -2.14, 9.3], [-5.3, -0.65, 9.64], [-7.07, -3.29, 9.71], [-7.06, -4.45, 10.11], [-5.3, -0.96, 12.0], [-7.07, -4.73, 12.47], [-5.3, -2.1, 12.47], [-5.3, -3.23, 12.95], [-3.53, -5.05, 14.82], [-5.3, -3.55, 15.29], [-7.07, -0.91, 15.29], [-7.07, -2.05, 15.77], [-5.3, -3.87, 17.64], [-7.07, -2.37, 18.11], [-5.3, -5.0, 18.11], [-5.3, -0.86, 18.59], [-3.51, -2.67, 20.51], [-5.28, -1.15, 20.98], [-7.08, -3.79, 20.81], [-7.08, -4.97, 21.16], [-5.35, -1.34, 23.32], [-7.13, -5.1, 23.48], [-5.4, -2.53, 23.66], [-5.44, -3.7, 24.0], [-5.3, 1.88, 6.55], [-7.06, 3.27, 6.95], [-5.3, 0.7, 6.86], [-8.83, -5.76, 7.2], [-7.07, -7.41, 9.3], [-8.83, -5.92, 9.64], [-7.07, 1.98, 9.71], [-7.06, 0.82, 10.11], [-8.83, -6.24, 12.0], [-7.07, 0.54, 12.47], [-5.3, 3.17, 12.47], [-5.3, 2.04, 12.95], [-3.53, 0.22, 14.82], [-5.3, 1.72, 15.29], [-7.07, 4.36, 15.29], [-7.07, 3.22, 15.77], [-5.3, 1.4, 17.64], [-7.07, 2.91, 18.11], [-5.3, 0.27, 18.11], [-8.83, -6.14, 18.59], [-3.56, 2.6, 20.48], [-8.87, -6.48, 20.95], [-7.11, 1.44, 20.95], [-7.12, 0.3, 21.41], [-5.27, 3.8, 23.43], [-7.16, 0.19, 23.75], [-5.32, 2.66, 23.9], [-5.39, 1.52, 24.37], [-1.76, -3.39, 6.55], [-3.53, -2.0, 6.95], [-1.76, -4.57, 6.86], [-1.76, -0.49, 7.2], [-7.07, 3.13, 9.3], [-1.77, -0.65, 9.64], [-3.53, -3.29, 9.71], [-3.53, -4.45, 10.11], [-1.77, -0.96, 12.0], [-3.53, -4.73, 12.47], [-1.77, -2.1, 12.47], [-1.77, -3.23, 12.95], [-7.07, 0.22, 14.82], [-1.77, -3.55, 15.29], [-3.53, -0.91, 15.29], [-3.53, -2.05, 15.77], [-1.77, -3.87, 17.64], [-3.53, -2.37, 18.11], [-1.77, -5.0, 18.11], [-1.77, -0.86, 18.59], [-7.09, 2.58, 20.48], [-1.77, -1.11, 20.97], [-3.48, -3.82, 20.94], [-3.47, -4.97, 21.38], [-1.59, -1.2, 23.34], [-3.63, -5.06, 23.83], [-1.73, -2.41, 23.59], [-1.89, -3.59, 23.78], [-5.3, -8.67, 6.55], [-7.06, -7.28, 6.95], [-1.76, 0.7, 6.86], [-5.3, -5.76, 7.2], [-3.53, -7.41, 9.3], [-5.3, -5.92, 9.64], [-3.53, 1.98, 9.71], [-3.53, 0.82, 10.11], [-5.3, -6.24, 12.0], [-3.53, 0.54, 12.47], [-5.3, -7.37, 12.47], [-5.3, -8.5, 12.95], [-3.53, -10.33, 14.82], [-5.3, -8.82, 15.29], [-7.07, -6.19, 15.29], [-7.07, -7.32, 15.77], [-5.3, -9.14, 17.64], [-7.07, -7.64, 18.11], [-1.77, 0.27, 18.11], [-5.3, -6.14, 18.59], [-3.49, -7.92, 20.47], [-5.27, -6.43, 20.87], [-3.55, 1.49, 20.98], [-3.55, 0.37, 21.5], [-5.34, -6.55, 23.17], [-3.48, 0.06, 23.89], [-5.34, -7.66, 23.7], [-5.33, -8.74, 24.28], [-8.83, -3.39, 6.55], [-3.53, -7.28, 6.95], [-8.83, -4.57, 6.86], [-8.83, -0.49, 7.2], [-7.07, -2.14, 9.3], [-8.83, -0.65, 9.64], [-3.53, -8.57, 9.71], [-3.53, -9.72, 10.11], [-8.83, -0.96, 12.0], [-3.53, -10.01, 12.47], [-8.83, -2.1, 12.47], [-8.83, -3.23, 12.95], [-7.07, -5.05, 14.82], [-8.83, -3.55, 15.29], [-3.53, -6.19, 15.29], [-3.53, -7.32, 15.77], [-8.83, -3.87, 17.64], [-3.53, -7.64, 18.11], [-8.83, -5.0, 18.11], [-8.83, -0.86, 18.59], [-7.07, -2.61, 20.47], [-8.84, -1.16, 20.87], [-3.5, -9.08, 20.9], [-3.51, -10.21, 21.35], [-8.9, -1.25, 24.28], [-3.47, -10.22, 23.86], [-8.83, -2.4, 23.8], [-8.78, -3.52, 23.34], [-9.57, -4.24, 43.75], [-5.2, -8.56, 43.62], [-7.02, -4.94, 43.45], [-4.39, -5.78, 43.53], [-3.41, -3.32, 40.81], [-9.64, -4.11, 40.81], [-4.33, -5.9, 40.8], [-5.26, -8.45, 40.7], [-4.32, -5.93, 38.04], [-7.01, -4.97, 37.95], [-5.24, -8.48, 37.95], [-9.7, -4.0, 37.87], [-8.76, -1.49, 35.22], [-4.38, -5.8, 35.14], [-9.68, -4.04, 35.14], [-7.07, -4.84, 35.05], [-9.66, -4.08, 32.41], [-5.29, -8.39, 32.33], [-7.05, -4.87, 32.33], [-4.44, -5.67, 32.24], [-3.51, -3.17, 29.6], [-9.74, -3.98, 29.49], [-4.42, -5.72, 29.5], [-5.34, -8.27, 29.4], [-4.39, -5.79, 26.67], [-7.04, -4.64, 26.85], [-8.83, -1.35, 26.7], [-9.84, -3.95, 26.48], [-6.04, -2.48, 43.75], [-8.73, -1.53, 43.62], [-3.49, -3.18, 43.45], [-7.93, 1.25, 43.53], [-6.95, 3.71, 40.81], [-6.11, -2.35, 40.81], [-7.86, 1.13, 40.8], [-8.79, -1.42, 40.7], [-7.85, 1.1, 38.04], [-3.47, -3.21, 37.95], [-8.77, -1.45, 37.95], [-6.16, -2.24, 37.87], [-5.22, 0.27, 35.22], [-7.91, 1.23, 35.14], [-6.15, -2.28, 35.14], [-3.54, -3.08, 35.05], [-6.13, -2.32, 32.41], [-8.82, -1.36, 32.33], [-3.52, -3.12, 32.33], [-7.98, 1.36, 32.24], [-7.05, 3.87, 29.62], [-6.19, -2.14, 29.51], [-7.97, 1.3, 29.52], [-8.92, -1.25, 29.43], [-8.0, 1.27, 26.8], [-3.68, -2.99, 26.71], [-5.39, 0.62, 26.71], [-6.28, -1.91, 26.68], [-2.51, -0.72, 43.75], [-5.2, 0.22, 43.62], [-7.02, 3.85, 43.45], [-4.39, 3.01, 43.53], [-6.95, -5.07, 40.81], [-2.58, -0.6, 40.81], [-4.33, 2.88, 40.8], [-5.26, 0.34, 40.7], [-4.32, 2.86, 38.04], [-7.01, 3.82, 37.95], [-5.24, 0.31, 37.95], [-2.63, -0.49, 37.87], [-5.22, -8.52, 35.22], [-4.38, 2.99, 35.14], [-2.61, -0.53, 35.14], [-7.07, 3.95, 35.05], [-2.6, -0.57, 32.41], [-5.29, 0.4, 32.33], [-7.05, 3.91, 32.33], [-4.44, 3.12, 32.24], [-7.01, -4.89, 29.62], [-2.7, -0.44, 29.5], [-4.41, 3.1, 29.52], [-5.36, 0.58, 29.42], [-4.33, 3.16, 26.86], [-7.17, 3.96, 26.85], [-5.34, -8.38, 26.67], [-2.87, -0.32, 26.47]], "largest_force_eV_per_A": 0.056}, "run_times": ["structure search with the learned potential PET-MAD and D3 (224 atoms): 748 s on 16 vCPUs (AMD EPYC).", "r²SCAN+rVV10 potentials and edges of a bulk crystal in our DFT code, 2 runs (4 atoms): 4 s each on 16 vCPUs (AMD EPYC).", "HSE06 band edges of a bulk crystal in our DFT code (4 atoms): 6 s on 16 vCPUs (AMD EPYC).", "HSE06 band edges of a bulk crystal in our DFT code (4 atoms): 23 s on 16 vCPUs (Intel Xeon).", "r²SCAN+rVV10 relaxation of a slab in our DFT code, 3 runs (84 to 224 atoms): 77 to 639 s each on 16 vCPUs (Intel Xeon).", "r²SCAN+rVV10 single point of a slab in our DFT code, 3 runs (84 to 224 atoms): 72 to 346 s each on 16 vCPUs (AMD EPYC, Intel Xeon)."]}